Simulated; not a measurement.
{"formula": "AcB12H12", "space_group": "P31c", "property": "magnetic ground state among collinear orders", "method": {"name": "r²SCAN", "program": "dft", "known_error": "On metals with no moment on V to Ni or in an f shell in our tests, it told rightly whether a magnet has a net moment or is an antiferromagnet in 4 of 7, gave moments to 7 of 18 that have no magnetic order, and made weak magnets' moments several times too large."}, "notes": ["The moments are spins alone, and a site's is that within a sphere whose radius is about 0.4 of its atom's shortest bond.", "The values with spin–orbit coupling rest on a further run, with no atom moved and the spins started along c. All the others leave it out.", "The polarisation is averaged over about 0.1 eV.", "r²SCAN can give a metal moments that are too large, or that the real one lacks, and can choose the wrong order."], "caution": "Some of these results are doubtful; see the notes after them.", "structure": {"cell": {"a": 7.167, "c": 11.218}, "sites": [["Ac", "2b", "1/3", "2/3", -0.0054], ["B", "6c", 0.078, 0.4696, 0.3456], ["B", "6c", 0.1339, 0.7236, 0.4021], ["B", "6c", 0.1751, 0.5428, 0.4929], ["B", "6c", 0.2127, 0.7048, 0.2542], ["H", "6c", 0.0034, 0.7713, 0.9226], ["H", "6c", 0.0713, 0.4583, 0.5805], ["H", "6c", 0.1006, 0.4304, 0.8189], ["H", "6c", 0.1243, 0.7341, 0.1709]], "relaxed_in": "r²SCAN", "starting_structure": "a guess, made by putting other elements into another crystal's structure, and relaxing or resizing it with learned potentials"}, "values": {"magnetic_order": "ferromagnetic", "kind_of_order_is_decided_in_this_method": true, "net_moment_μB_per_formula_unit": 1.0, "magnetisation_T": 0.047, "site_moments_μB": {"Ac": 0.11}, "spin_polarisation_at_fermi_level_percent": 92, "whole_band_gap_of_the_insulating_spin_eV": 5.96, "with_spin_orbit": {"net_spin_moment_μB_per_formula_unit": 0.96}, "without_it_on_the_same_k_points": {"net_spin_moment_μB_per_formula_unit": 1.0}, "list_of_orders": [{"order": "parallel spins", "energy_meV_per_magnetic_atom": 0}, {"order": "no moments", "energy_meV_per_magnetic_atom": 35}]}, "ground_state": {"method": "r²SCAN", "program": "dft", "energy_above_hull_meV_per_atom": 0}, "notes_on_the_results": {"notes": ["By their coarse meshes of k-points, the list's energies can be several meV off.", "This is the lowest state found from six collinear starts. The list's distances and energies, per Ac, are from rougher runs with fewer k-points, on the structure relaxed from parallel spins. With the two compared states relaxed and with the full k-points, the best other state lies 21 meV per Ac higher. Most of the moment lies outside the spheres of the atoms that count as magnetic, so these energies aren't couplings between those atoms' spins.", "The ground state's Fermi level lies about 0.2 eV above a gap of about 5.7 eV, with 2 electrons between them for every 50 atoms. A functional without exact exchange, or a high symmetry, can spread out a carrier that the real crystal traps. It is a half-metal, with its gap in the minority spin. The polarisation's average reaches an edge of that gap, so the polarisation isn't a half-metal's 100% in the other spin, and the crystal may only be near one."]}}